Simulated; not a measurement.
{"series": "On β-ZrF₄(100) with one added ZrF₄ unit, one Zr atom takes 2 of a neutral base", "what_changes": "the ligand", "about": "These values are gathered from the members' own records, and the series may have further members that aren't given here. A pair of members is compared in the methods that have both. The methods disagree on it if two put it in opposite orders, each by more than any stated margin, and it's otherwise too close to tell if one is within that margin. Signs are counted likewise. A percentage is null where the mean size is within the margin. Agreement between methods doesn't show that they're right.", "quantities": [{"quantity": "the energy to take up the last ligand, in eV", "methods_and_checks": ["A model of a step in thermal atomic layer etching. Materials and reagents are varied systematically, so this pair needn't be a known or workable etch. Each value is the energy of its equation's right side less the left, so a large positive one is a very unfavourable step. What isn't in square brackets is a gas. Each gas is the one written molecule, though some would condense or form dimers, as those of Al and Ga do strongly. Plane-wave PAW DFT, with no zero-point terms. Learned potentials proposed the structures, r²SCAN+rVV10 converged them, and any other method is a single point on those. RPBE has no dispersion term, so can put a state that dispersion binds, as it does a large adsorbed molecule, far too high. This sort of step hasn't been checked against measurements on surfaces. With two or more ligands on the atom, one search alone can miss a far lower form. "], "members": [{"member": "CH₃CN", "note": "[Zr with 1 CH₃CN] + CH₃CN → [Zr with 2 CH₃CN]. It starts from a rebuilt surface, 0.06 eV below the prepared one in r²SCAN+rVV10, in which the Zr atom has 6 F as neighbours. HSE06-D3(BJ), rev-vdW-DF2 and above all RPBE put the prepared surface below the rebuilt one, which shifts their values wherever only one side is rebuilt. With 1 CH₃CN, 1 of the surface's own F has gone to a new site, and that state's energy includes this, on which the methods can differ much. With 2 CH₃CN, 1 of the surface's own F has gone to a new site, and that state's energy includes this, on which the methods can differ much.", "r²SCAN+rVV10": -1.31, "HSE06-D3(BJ)": -1.12, "rev-vdW-DF2": -0.96, "RPBE": 0.11, "ωB97M-V": -1.29}, {"member": "CO", "note": "[Zr with 1 CO] + CO → [Zr with 2 CO]. It starts from a rebuilt surface, 0.06 eV below the prepared one in r²SCAN+rVV10, in which the Zr atom has 6 F as neighbours. HSE06-D3(BJ), rev-vdW-DF2 and above all RPBE put the prepared surface below the rebuilt one, which shifts their values wherever only one side is rebuilt. With 2 CO, 1 of the surface's own F has gone to a new site, and that state's energy includes this, on which the methods can differ much.", "HSE06-D3(BJ)": -0.3, "rev-vdW-DF2": -0.26, "RPBE": 0.41}, {"member": "NH₃", "note": "[Zr with 1 NH₃] + NH₃ → [Zr with 2 NH₃]. It starts from a rebuilt surface, 0.06 eV below the prepared one in r²SCAN+rVV10, in which the Zr atom has 6 F as neighbours. HSE06-D3(BJ), rev-vdW-DF2 and above all RPBE put the prepared surface below the rebuilt one, which shifts their values wherever only one side is rebuilt. With 1 NH₃, 1 of the surface's own F has gone to a new site, and that state's energy includes this, on which the methods can differ much. With 2 NH₃, 1 of the surface's own F has gone to a new site, and that state's energy includes this, on which the methods can differ much.", "HSE06-D3(BJ)": -1.42, "rev-vdW-DF2": -1.37, "RPBE": -0.81}, {"member": "NMe₃", "note": "[Zr with 1 NMe₃] + NMe₃ → [Zr with 2 NMe₃]. It starts from a rebuilt surface, 0.06 eV below the prepared one in r²SCAN+rVV10, in which the Zr atom has 6 F as neighbours. HSE06-D3(BJ), rev-vdW-DF2 and above all RPBE put the prepared surface below the rebuilt one, which shifts their values wherever only one side is rebuilt. With 2 NMe₃, the Zr atom has moved 3.2 Å from its place in the rebuilt surface. NMe₃ is trimethylamine.", "r²SCAN+rVV10": -1.18, "HSE06-D3(BJ)": -1.03, "rev-vdW-DF2": -1.0, "RPBE": 0.01, "ωB97M-V": -1.19}, {"member": "N₂H₄", "note": "[Zr with 1 N₂H₄] + N₂H₄ → [Zr with 2 N₂H₄]. It starts from a rebuilt surface, 0.06 eV below the prepared one in r²SCAN+rVV10, in which the Zr atom has 6 F as neighbours. HSE06-D3(BJ), rev-vdW-DF2 and above all RPBE put the prepared surface below the rebuilt one, which shifts their values wherever only one side is rebuilt. With 1 N₂H₄, 1 of the surface's own F has gone to a new site, and that state's energy includes this, on which the methods can differ much. With 2 N₂H₄, 1 of the surface's own F has gone to a new site, and that state's energy includes this, on which the methods can differ much.", "r²SCAN+rVV10": -1.44, "HSE06-D3(BJ)": -1.3, "rev-vdW-DF2": -1.3, "RPBE": -0.63, "ωB97M-V": -1.42}, {"member": "PEt₃", "note": "[Zr with 1 PEt₃] + PEt₃ → [Zr with 2 PEt₃]. It starts from a rebuilt surface, 0.06 eV below the prepared one in r²SCAN+rVV10, in which the Zr atom has 6 F as neighbours. HSE06-D3(BJ), rev-vdW-DF2 and above all RPBE put the prepared surface below the rebuilt one, which shifts their values wherever only one side is rebuilt. With 1 PEt₃, 1 of the surface's own F has gone to a new site, and that state's energy includes this, on which the methods can differ much. With 2 PEt₃, 1 of the surface's own F has gone to a new site, and that state's energy includes this, on which the methods can differ much. PEt₃ is triethylphosphine. By a learned potential, the surface with 1 PEt₃ on its Zr atom is metastable by about 0.7 eV. Its own record lists a doubt.", "r²SCAN+rVV10": -1.21, "HSE06-D3(BJ)": -1.33, "rev-vdW-DF2": -1.24, "ωB97M-V": -1.22}, {"member": "PMe₃", "note": "[Zr with 1 PMe₃] + PMe₃ → [Zr with 2 PMe₃]. It starts from a rebuilt surface, 0.06 eV below the prepared one in r²SCAN+rVV10, in which the Zr atom has 6 F as neighbours. HSE06-D3(BJ), rev-vdW-DF2 and above all RPBE put the prepared surface below the rebuilt one, which shifts their values wherever only one side is rebuilt. With 2 PMe₃, 1 of the surface's own F has gone to a new site, and that state's energy includes this, on which the methods can differ much. PMe₃ is trimethylphosphine. By a learned potential, the surface with 1 PMe₃ on its Zr atom is metastable by about 1.6 eV.", "r²SCAN+rVV10": -1.16, "HSE06-D3(BJ)": -1.24, "rev-vdW-DF2": -1.08, "RPBE": -0.39, "ωB97M-V": -1.13}, {"member": "THF", "note": "[Zr with 1 THF] + THF → [Zr with 2 THF]. It starts from a rebuilt surface, 0.06 eV below the prepared one in r²SCAN+rVV10, in which the Zr atom has 6 F as neighbours. HSE06-D3(BJ), rev-vdW-DF2 and above all RPBE put the prepared surface below the rebuilt one, which shifts their values wherever only one side is rebuilt. With 2 THF, 1 of the surface's own F has gone to a new site, and that state's energy includes this, on which the methods can differ much. THF is tetrahydrofuran.", "HSE06-D3(BJ)": -1.29, "rev-vdW-DF2": -1.15, "RPBE": 0.19, "ωB97M-V": -1.51}, {"member": "py", "note": "[Zr with 1 py] + pyridine → [Zr with 2 py]. It starts from a rebuilt surface, 0.06 eV below the prepared one in r²SCAN+rVV10, in which the Zr atom has 6 F as neighbours. HSE06-D3(BJ), rev-vdW-DF2 and above all RPBE put the prepared surface below the rebuilt one, which shifts their values wherever only one side is rebuilt. With 1 py, 1 of the surface's own F has gone to a new site, and that state's energy includes this, on which the methods can differ much. With 2 py, 1 of the surface's own F has gone to a new site, and that state's energy includes this, on which the methods can differ much. py is pyridine.", "r²SCAN+rVV10": -1.57, "HSE06-D3(BJ)": -1.35, "rev-vdW-DF2": -1.17, "ωB97M-V": -1.55}]}, {"quantity": "the energy for the atom to leave with its ligands, in eV", "methods_and_checks": ["A model of a step in thermal atomic layer etching. Materials and reagents are varied systematically, so this pair needn't be a known or workable etch. Each value is the energy of its equation's right side less the left, so a large positive one is a very unfavourable step. What isn't in square brackets is a gas. Each gas is the one written molecule, though some would condense or form dimers, as those of Al and Ga do strongly. Plane-wave PAW DFT, with no zero-point terms. Learned potentials proposed the structures, r²SCAN+rVV10 converged them, and any other method is a single point on those. RPBE has no dispersion term, so can put a state that dispersion binds, as it does a large adsorbed molecule, far too high. This sort of step hasn't been checked against measurements on surfaces. With two or more ligands on the atom, one search alone can miss a far lower form. "], "members": [{"member": "CH₃CN", "note": "[Zr with 2 CH₃CN] → [vacancy] + ZrF₄(CH₃CN)₂. It starts from a rebuilt surface, 0.06 eV below the prepared one in r²SCAN+rVV10, in which the Zr atom has 6 F as neighbours. HSE06-D3(BJ), rev-vdW-DF2 and above all RPBE put the prepared surface below the rebuilt one, which shifts their values wherever only one side is rebuilt. With 2 CH₃CN, 1 of the surface's own F has gone to a new site, and that state's energy includes this, on which the methods can differ much.", "r²SCAN+rVV10": 3.48, "HSE06-D3(BJ)": 3.06, "rev-vdW-DF2": 2.59, "RPBE": 0.06, "ωB97M-V": 3.49}, {"member": "CO", "note": "[Zr with 2 CO] → [vacancy] + ZrF₄(CO)₂. It starts from a rebuilt surface, 0.06 eV below the prepared one in r²SCAN+rVV10, in which the Zr atom has 6 F as neighbours. HSE06-D3(BJ), rev-vdW-DF2 and above all RPBE put the prepared surface below the rebuilt one, which shifts their values wherever only one side is rebuilt. With 2 CO, 1 of the surface's own F has gone to a new site, and that state's energy includes this, on which the methods can differ much.", "r²SCAN+rVV10": 2.37, "HSE06-D3(BJ)": 1.89, "rev-vdW-DF2": 1.54, "RPBE": -0.62, "ωB97M-V": 2.3}, {"member": "NH₃", "note": "[Zr with 2 NH₃] → [vacancy] + ZrF₄(NH₃)₂. It starts from a rebuilt surface, 0.06 eV below the prepared one in r²SCAN+rVV10, in which the Zr atom has 6 F as neighbours. HSE06-D3(BJ), rev-vdW-DF2 and above all RPBE put the prepared surface below the rebuilt one, which shifts their values wherever only one side is rebuilt. With 2 NH₃, 1 of the surface's own F has gone to a new site, and that state's energy includes this, on which the methods can differ much.", "r²SCAN+rVV10": 3.27, "HSE06-D3(BJ)": 2.8, "rev-vdW-DF2": 2.41, "RPBE": 0.12, "ωB97M-V": 3.23}, {"member": "NMe₃", "note": "[Zr with 2 NMe₃] → [vacancy] + ZrF₄(NMe₃)₂. It starts from a rebuilt surface, 0.06 eV below the prepared one in r²SCAN+rVV10, in which the Zr atom has 6 F as neighbours. HSE06-D3(BJ), rev-vdW-DF2 and above all RPBE put the prepared surface below the rebuilt one, which shifts their values wherever only one side is rebuilt. With 2 NMe₃, the Zr atom has moved 3.2 Å from its place in the rebuilt surface.", "r²SCAN+rVV10": 2.57, "HSE06-D3(BJ)": 2.16, "rev-vdW-DF2": 1.82, "ωB97M-V": 2.57}, {"member": "N₂H₄", "note": "[Zr with 2 N₂H₄] → [vacancy] + ZrF₄(N₂H₄)₂. It starts from a rebuilt surface, 0.06 eV below the prepared one in r²SCAN+rVV10, in which the Zr atom has 6 F as neighbours. HSE06-D3(BJ), rev-vdW-DF2 and above all RPBE put the prepared surface below the rebuilt one, which shifts their values wherever only one side is rebuilt. With 2 N₂H₄, 1 of the surface's own F has gone to a new site, and that state's energy includes this, on which the methods can differ much.", "r²SCAN+rVV10": 3.55, "HSE06-D3(BJ)": 3.02, "rev-vdW-DF2": 2.67, "RPBE": 0.2, "ωB97M-V": 3.5}, {"member": "PEt₃", "note": "[Zr with 2 PEt₃] → [vacancy] + ZrF₄(PEt₃)₂. It starts from a rebuilt surface, 0.06 eV below the prepared one in r²SCAN+rVV10, in which the Zr atom has 6 F as neighbours. HSE06-D3(BJ), rev-vdW-DF2 and above all RPBE put the prepared surface below the rebuilt one, which shifts their values wherever only one side is rebuilt. With 2 PEt₃, 1 of the surface's own F has gone to a new site, and that state's energy includes this, on which the methods can differ much. By a learned potential, the surface with 2 PEt₃ on its Zr atom is metastable by about 0.6 eV. Its own record lists a doubt.", "r²SCAN+rVV10": 3.03, "HSE06-D3(BJ)": 2.81, "rev-vdW-DF2": 2.3, "ωB97M-V": 3.01}, {"member": "PMe₃", "note": "[Zr with 2 PMe₃] → [vacancy] + ZrF₄(PMe₃)₂. It starts from a rebuilt surface, 0.06 eV below the prepared one in r²SCAN+rVV10, in which the Zr atom has 6 F as neighbours. HSE06-D3(BJ), rev-vdW-DF2 and above all RPBE put the prepared surface below the rebuilt one, which shifts their values wherever only one side is rebuilt. With 2 PMe₃, 1 of the surface's own F has gone to a new site, and that state's energy includes this, on which the methods can differ much. By a learned potential, the surface with 2 PMe₃ on its Zr atom is metastable by about 1.0 eV.", "r²SCAN+rVV10": 3.04, "HSE06-D3(BJ)": 2.77, "rev-vdW-DF2": 2.31, "ωB97M-V": 3.0}, {"member": "THF", "note": "[Zr with 2 THF] → [vacancy] + ZrF₄(THF)₂. It starts from a rebuilt surface, 0.06 eV below the prepared one in r²SCAN+rVV10, in which the Zr atom has 6 F as neighbours. HSE06-D3(BJ), rev-vdW-DF2 and above all RPBE put the prepared surface below the rebuilt one, which shifts their values wherever only one side is rebuilt. With 2 THF, 1 of the surface's own F has gone to a new site, and that state's energy includes this, on which the methods can differ much.", "r²SCAN+rVV10": 3.1, "HSE06-D3(BJ)": 2.68, "rev-vdW-DF2": 2.18, "RPBE": -0.58, "ωB97M-V": 3.13}, {"member": "py", "note": "[Zr with 2 py] → [vacancy] + ZrF₄(py)₂. It starts from a rebuilt surface, 0.06 eV below the prepared one in r²SCAN+rVV10, in which the Zr atom has 6 F as neighbours. HSE06-D3(BJ), rev-vdW-DF2 and above all RPBE put the prepared surface below the rebuilt one, which shifts their values wherever only one side is rebuilt. With 2 py, 1 of the surface's own F has gone to a new site, and that state's energy includes this, on which the methods can differ much.", "r²SCAN+rVV10": 3.14, "HSE06-D3(BJ)": 2.75, "rev-vdW-DF2": 2.25, "ωB97M-V": 3.14}]}, {"quantity": "the energy of the whole removal from this site, in eV", "methods_and_checks": ["A model of a step in thermal atomic layer etching. Materials and reagents are varied systematically, so this pair needn't be a known or workable etch. Each value is the energy of its equation's right side less the left, so a large positive one is a very unfavourable step. What isn't in square brackets is a gas. Each gas is the one written molecule, though some would condense or form dimers, as those of Al and Ga do strongly. Plane-wave PAW DFT, with no zero-point terms. Learned potentials proposed the structures, r²SCAN+rVV10 converged them, and any other method is a single point on those. RPBE has no dispersion term, so can put a state that dispersion binds, as it does a large adsorbed molecule, far too high. This sort of step hasn't been checked against measurements on surfaces. With two or more ligands on the atom, one search alone can miss a far lower form. "], "members": [{"member": "CH₃CN", "note": "[surface] + 2 CH₃CN → [vacancy] + ZrF₄(CH₃CN)₂. It starts from a rebuilt surface, 0.06 eV below the prepared one in r²SCAN+rVV10, in which the Zr atom has 6 F as neighbours. HSE06-D3(BJ), rev-vdW-DF2 and above all RPBE put the prepared surface below the rebuilt one, which shifts their values wherever only one side is rebuilt.", "r²SCAN+rVV10": 0.79, "rev-vdW-DF2": 0.09, "ωB97M-V": 0.84}, {"member": "CO", "note": "[surface] + 2 CO → [vacancy] + ZrF₄(CO)₂. It starts from a rebuilt surface, 0.06 eV below the prepared one in r²SCAN+rVV10, in which the Zr atom has 6 F as neighbours. HSE06-D3(BJ), rev-vdW-DF2 and above all RPBE put the prepared surface below the rebuilt one, which shifts their values wherever only one side is rebuilt.", "ωB97M-V": 1.58}, {"member": "NH₃", "note": "[surface] + 2 NH₃ → [vacancy] + ZrF₄(NH₃)₂. It starts from a rebuilt surface, 0.06 eV below the prepared one in r²SCAN+rVV10, in which the Zr atom has 6 F as neighbours. HSE06-D3(BJ), rev-vdW-DF2 and above all RPBE put the prepared surface below the rebuilt one, which shifts their values wherever only one side is rebuilt.", "r²SCAN+rVV10": 0.18, "ωB97M-V": 0.21}, {"member": "NMe₃", "note": "[surface] + 2 NMe₃ → [vacancy] + ZrF₄(NMe₃)₂. It starts from a rebuilt surface, 0.06 eV below the prepared one in r²SCAN+rVV10, in which the Zr atom has 6 F as neighbours. HSE06-D3(BJ), rev-vdW-DF2 and above all RPBE put the prepared surface below the rebuilt one, which shifts their values wherever only one side is rebuilt.", "r²SCAN+rVV10": -0.12, "ωB97M-V": -0.09}, {"member": "N₂H₄", "note": "[surface] + 2 N₂H₄ → [vacancy] + ZrF₄(N₂H₄)₂. It starts from a rebuilt surface, 0.06 eV below the prepared one in r²SCAN+rVV10, in which the Zr atom has 6 F as neighbours. HSE06-D3(BJ), rev-vdW-DF2 and above all RPBE put the prepared surface below the rebuilt one, which shifts their values wherever only one side is rebuilt.", "r²SCAN+rVV10": -0.15, "ωB97M-V": -0.07}, {"member": "PEt₃", "note": "[surface] + 2 PEt₃ → [vacancy] + ZrF₄(PEt₃)₂. It starts from a rebuilt surface, 0.06 eV below the prepared one in r²SCAN+rVV10, in which the Zr atom has 6 F as neighbours. HSE06-D3(BJ), rev-vdW-DF2 and above all RPBE put the prepared surface below the rebuilt one, which shifts their values wherever only one side is rebuilt. Its own record lists a doubt.", "r²SCAN+rVV10": 0.24, "HSE06-D3(BJ)": -0.3, "ωB97M-V": 0.32}, {"member": "PMe₃", "note": "[surface] + 2 PMe₃ → [vacancy] + ZrF₄(PMe₃)₂. It starts from a rebuilt surface, 0.06 eV below the prepared one in r²SCAN+rVV10, in which the Zr atom has 6 F as neighbours. HSE06-D3(BJ), rev-vdW-DF2 and above all RPBE put the prepared surface below the rebuilt one, which shifts their values wherever only one side is rebuilt.", "HSE06-D3(BJ)": -0.09, "rev-vdW-DF2": -0.2, "ωB97M-V": 0.55}, {"member": "THF", "note": "[surface] + 2 THF → [vacancy] + ZrF₄(THF)₂. It starts from a rebuilt surface, 0.06 eV below the prepared one in r²SCAN+rVV10, in which the Zr atom has 6 F as neighbours. HSE06-D3(BJ), rev-vdW-DF2 and above all RPBE put the prepared surface below the rebuilt one, which shifts their values wherever only one side is rebuilt.", "r²SCAN+rVV10": 0.13, "ωB97M-V": 0.15}, {"member": "py", "note": "[surface] + 2 pyridine → [vacancy] + ZrF₄(py)₂. It starts from a rebuilt surface, 0.06 eV below the prepared one in r²SCAN+rVV10, in which the Zr atom has 6 F as neighbours. HSE06-D3(BJ), rev-vdW-DF2 and above all RPBE put the prepared surface below the rebuilt one, which shifts their values wherever only one side is rebuilt.", "r²SCAN+rVV10": -0.05, "rev-vdW-DF2": -0.7, "ωB97M-V": -0.05}]}, {"quantity": "the energy of the whole removal from the bulk crystal, in eV", "methods_and_checks": ["A model of a step in thermal atomic layer etching. Materials and reagents are varied systematically, so this pair needn't be a known or workable etch. Each value is the energy of its equation's right side less the left, so a large positive one is a very unfavourable step. What isn't in square brackets is a gas. Each gas is the one written molecule, though some would condense or form dimers, as those of Al and Ga do strongly. Plane-wave PAW DFT, with no zero-point terms. Learned potentials proposed the structures, r²SCAN+rVV10 converged them, and any other method is a single point on those. RPBE has no dispersion term, so can put a state that dispersion binds, as it does a large adsorbed molecule, far too high. This sort of step hasn't been checked against measurements on surfaces. With two or more ligands on the atom, one search alone can miss a far lower form. "], "members": [{"member": "CH₃CN", "note": "[Zr's share of the crystal] + 2 CH₃CN → ZrF₄(CH₃CN)₂.", "r²SCAN+rVV10": 1.28, "HSE06-D3(BJ)": 1.1, "rev-vdW-DF2": 0.77, "ωB97M-V": 1.34}, {"member": "CO", "note": "[Zr's share of the crystal] + 2 CO → ZrF₄(CO)₂.", "r²SCAN+rVV10": 1.97, "HSE06-D3(BJ)": 1.76, "rev-vdW-DF2": 1.41, "RPBE": 0.24, "ωB97M-V": 2.08}, {"member": "NH₃", "note": "[Zr's share of the crystal] + 2 NH₃ → ZrF₄(NH₃)₂.", "r²SCAN+rVV10": 0.67, "HSE06-D3(BJ)": 0.5, "rev-vdW-DF2": 0.21, "RPBE": -0.77, "ωB97M-V": 0.72}, {"member": "NMe₃", "note": "[Zr's share of the crystal] + 2 NMe₃ → ZrF₄(NMe₃)₂.", "HSE06-D3(BJ)": 0.33, "rev-vdW-DF2": 0.01, "RPBE": -0.43, "ωB97M-V": 0.41}, {"member": "N₂H₄", "note": "[Zr's share of the crystal] + 2 N₂H₄ → ZrF₄(N₂H₄)₂.", "HSE06-D3(BJ)": 0.23, "rev-vdW-DF2": -0.08, "RPBE": -0.85, "ωB97M-V": 0.43}, {"member": "PEt₃", "note": "[Zr's share of the crystal] + 2 PEt₃ → ZrF₄(PEt₃)₂. Its own record lists a doubt.", "HSE06-D3(BJ)": 0.45, "rev-vdW-DF2": 0.3, "RPBE": -0.23, "ωB97M-V": 0.83}, {"member": "PMe₃", "note": "[Zr's share of the crystal] + 2 PMe₃ → ZrF₄(PMe₃)₂.", "r²SCAN+rVV10": 0.93, "RPBE": -0.28, "ωB97M-V": 1.05}, {"member": "THF", "note": "[Zr's share of the crystal] + 2 THF → ZrF₄(THF)₂.", "r²SCAN+rVV10": 0.62, "HSE06-D3(BJ)": 0.58, "rev-vdW-DF2": 0.24, "ωB97M-V": 0.65}, {"member": "py", "note": "[Zr's share of the crystal] + 2 pyridine → ZrF₄(py)₂.", "HSE06-D3(BJ)": 0.27, "rev-vdW-DF2": -0.02, "RPBE": -0.7, "ωB97M-V": 0.46}]}]}